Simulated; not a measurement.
{"series": "Clusters of 3 atoms on Ru(0001), with a quarter layer of O in hcp hollows (2×2)", "what_changes": "the metal", "about": "These values are gathered from the members' own records, and the series may have further members that aren't given here. A pair of members is compared in the methods that have both. The methods disagree on it if two put it in opposite orders, each by more than any stated margin, and it's otherwise too close to tell if one is within that margin. Signs are counted likewise. A percentage is null where the mean size is within the margin. Agreement between methods doesn't show that they're right.", "quantities": [{"quantity": "heaped less flat, for the whole cluster (positive if flat is lower), in eV", "methods_and_checks": ["Slab DFT in our DFT code, on the lowest flat and heaped clusters that a search with learned potentials and DFT found. Each semilocal method relaxed those, and any hybrid's or VASP's values are single points. A positive binding is a gain. One that breaks or much stretches a bond of the slab counts as reacted, and is used only where no other was found, or where most clusters react. A cluster is heaped if an atom sits on top of others, or stands over 1.2 Å above one and clearly further from the slab, so an upright one counts. Any other is called flat, and can be tilted, puckered or even three-dimensional. Either may be a saddle. This method missed our own marks against measurements. In r²SCAN+rVV10, dimers' binding on metals had a median error of 47% (0.09 eV; always guessing the measured median gives 34%), too strong in 6 of 14, with the right sign in 10 of 11 changes over 0.1 eV. Lone atoms' binding, nearly all on metals, had a median error of 26% (0.53 eV; always guessing the measured median gives 15%), too strong in 21 of 26, with the right sign in 48 of 62 changes over 0.1 eV. Whether the flat cluster of six is the lower gave the observed wetting in 50 of 59 pairs, and wrongly said 'wets' in 9 and 'does not wet' in 0, while guessing that metals alone are wetted gets 50. No nitride, silica or passivated face was among these. The search can miss a form's lowest cluster, and the slab, its mesh or a sheet's cell can be too small. A search of twice the effort from another seed, on 25 random pairs whose surface mostly stays intact, ended over 0.1 eV lower for 8 of 129 structures and as much higher for 1 (by at most 1.2 eV, or 11% of that one's binding against free atoms). It found 6 forms that the first hadn't, and missed 3. With a denser mesh (and a metal one layer thicker) or a wider sheet, the binding per atom of 12 clusters of four against free atoms moved by at most 0.09 eV (2%). Heaped less flat moved by at most 0.11 eV (10% of its mean size), but for one case whose new search missed the lowest heap, by 2.0 eV."], "members": [{"member": "Ag", "note": "Its own record lists doubts.", "r²SCAN+rVV10": 0.94, "RPBE": 0.36, "PBEsol": 0.88}, {"member": "Au", "note": "Its own record lists doubts.", "r²SCAN+rVV10": 0.55, "RPBE": 0.14, "PBEsol": 0.5}, {"member": "Bi", "note": "Its own record lists doubts.", "r²SCAN+rVV10": 2.76, "PBEsol": 2.7}, {"member": "Co", "note": "Its own record lists doubts.", "r²SCAN+rVV10": 1.8, "RPBE": 1.47}, {"member": "Cu", "note": "Its own record lists doubts.", "r²SCAN+rVV10": 1.37, "RPBE": 0.64, "PBEsol": 1.23}, {"member": "In", "note": "Its own record lists doubts.", "r²SCAN+rVV10": 1.27, "PBEsol": 1.26}, {"member": "Pt", "note": "Its own record lists doubts.", "r²SCAN+rVV10": 1.39, "RPBE": 0.86, "PBEsol": 1.39}, {"member": "Rh", "note": "A reacted structure lies 0.6 eV lower in r²SCAN+rVV10. Its own record lists doubts.", "r²SCAN+rVV10": 2.13, "RPBE": 1.57, "PBEsol": 2.09}, {"member": "Sb", "note": "Its own record lists doubts.", "r²SCAN+rVV10": 2.61, "RPBE": 2.11, "PBEsol": 2.59}, {"member": "Zn", "note": "Its heaped form is an upright chain, and not a compact mound. Its own record lists doubts.", "r²SCAN+rVV10": 2.28, "RPBE": 0.96, "PBEsol": 2.14}], "agreement": {"margin": 0.05, "PBEsol against r²SCAN+rVV10": {"on_each_member's_sign": {"agree": 9, "disagree": 0}, "on_each_pair's_order": {"agree": 33, "disagree": 0, "too_close_to_tell": 3}, "mean_difference": -0.0578, "mean_absolute_difference_as_percent_of_the_mean_size": 3.4, "mean_absolute_difference_in_changes_between_members_as_percent_of_their_mean_size": 6.3}, "RPBE against r²SCAN+rVV10": {"on_each_member's_sign": {"agree": 8, "disagree": 0}, "on_each_pair's_order": {"agree": 25, "disagree": 2, "too_close_to_tell": 1}, "mean_difference": -0.62, "mean_absolute_difference_as_percent_of_the_mean_size": 37.9, "mean_absolute_difference_in_changes_between_members_as_percent_of_their_mean_size": 37.0}}}, {"quantity": "binding per atom, against lone adatoms, in eV", "methods_and_checks": ["Slab DFT in our DFT code, on the lowest flat and heaped clusters that a search with learned potentials and DFT found. Each semilocal method relaxed those, and any hybrid's or VASP's values are single points. A positive binding is a gain. One that breaks or much stretches a bond of the slab counts as reacted, and is used only where no other was found, or where most clusters react. A cluster is heaped if an atom sits on top of others, or stands over 1.2 Å above one and clearly further from the slab, so an upright one counts. Any other is called flat, and can be tilted, puckered or even three-dimensional. Either may be a saddle. This method missed our own marks against measurements. In r²SCAN+rVV10, dimers' binding on metals had a median error of 47% (0.09 eV; always guessing the measured median gives 34%), too strong in 6 of 14, with the right sign in 10 of 11 changes over 0.1 eV. Lone atoms' binding, nearly all on metals, had a median error of 26% (0.53 eV; always guessing the measured median gives 15%), too strong in 21 of 26, with the right sign in 48 of 62 changes over 0.1 eV. Whether the flat cluster of six is the lower gave the observed wetting in 50 of 59 pairs, and wrongly said 'wets' in 9 and 'does not wet' in 0, while guessing that metals alone are wetted gets 50. No nitride, silica or passivated face was among these. The search can miss a form's lowest cluster, and the slab, its mesh or a sheet's cell can be too small. A search of twice the effort from another seed, on 25 random pairs whose surface mostly stays intact, ended over 0.1 eV lower for 8 of 129 structures and as much higher for 1 (by at most 1.2 eV, or 11% of that one's binding against free atoms). It found 6 forms that the first hadn't, and missed 3. With a denser mesh (and a metal one layer thicker) or a wider sheet, the binding per atom of 12 clusters of four against free atoms moved by at most 0.09 eV (2%). Heaped less flat moved by at most 0.11 eV (10% of its mean size), but for one case whose new search missed the lowest heap, by 2.0 eV."], "members": [{"member": "Ag", "note": "Its own record lists doubts.", "r²SCAN+rVV10": 0.2, "RPBE": 0.07, "PBEsol": 0.19}, {"member": "Al", "note": "A reacted structure lies 2.4 eV lower in r²SCAN+rVV10. Its own record lists doubts.", "r²SCAN+rVV10": 0.1, "RPBE": 0.1, "PBEsol": 0.13}, {"member": "Au", "note": "Its own record lists doubts.", "r²SCAN+rVV10": 0.15, "RPBE": 0.07, "PBEsol": 0.15}, {"member": "Bi", "note": "Its own record lists doubts.", "r²SCAN+rVV10": -0.04, "RPBE": -0.11, "PBEsol": -0.02}, {"member": "Co", "note": "Its own record lists doubts.", "r²SCAN+rVV10": 0.59, "RPBE": 0.58}, {"member": "Cu", "note": "Its own record lists doubts.", "r²SCAN+rVV10": 0.38, "RPBE": 0.16, "PBEsol": 0.29}, {"member": "Fe", "note": "The surface reacts, and a lower structure may well have been missed.", "r²SCAN+rVV10": 0.89, "RPBE": 0.79}, {"member": "In", "note": "Its own record lists doubts.", "r²SCAN+rVV10": 0.11, "RPBE": -0.01, "PBEsol": 0.15}, {"member": "Ir", "note": "The surface reacts, and a lower structure may well have been missed.", "r²SCAN+rVV10": 0.59, "RPBE": 0.2, "PBEsol": 0.53}, {"member": "Mg", "note": "A reacted structure lies 2.0 eV lower in r²SCAN+rVV10. Its own record lists doubts.", "r²SCAN+rVV10": -0.01, "PBEsol": -0.04}, {"member": "Mn", "note": "A reacted structure lies 1.7 eV lower in r²SCAN+rVV10. Its own record lists doubts.", "r²SCAN+rVV10": 0.23, "RPBE": 0.27, "PBEsol": 0.35}, {"member": "Mo", "note": "A reacted structure lies 4.9 eV lower in r²SCAN+rVV10. Its own record lists doubts.", "r²SCAN+rVV10": 0.68, "RPBE": 0.71, "PBEsol": 0.73}, {"member": "Nb", "note": "The surface reacts, and a lower structure may well have been missed.", "r²SCAN+rVV10": 0.85, "RPBE": 0.58, "PBEsol": 0.91}, {"member": "Ni", "note": "A reacted structure lies 0.4 eV lower in r²SCAN+rVV10. Its own record lists doubts.", "r²SCAN+rVV10": 0.57, "RPBE": 0.34}, {"member": "Pd", "note": "Its own record lists doubts.", "r²SCAN+rVV10": 0.16, "RPBE": 0.04, "PBEsol": 0.19}, {"member": "Pt", "note": "Its own record lists doubts.", "r²SCAN+rVV10": 0.33, "RPBE": 0.2, "PBEsol": 0.37}, {"member": "Rh", "note": "A reacted structure lies 0.6 eV lower in r²SCAN+rVV10. Its own record lists doubts.", "r²SCAN+rVV10": 0.54, "RPBE": 0.43, "PBEsol": 0.53}, {"member": "Ru", "note": "The surface reacts, and a lower structure may well have been missed.", "r²SCAN+rVV10": 1.0, "RPBE": 0.55, "PBEsol": 0.93}, {"member": "Sb", "note": "Its own record lists doubts.", "r²SCAN+rVV10": -0.05, "RPBE": -0.1, "PBEsol": -0.02}, {"member": "Sn", "note": "Its own record lists doubts.", "r²SCAN+rVV10": 0.11, "RPBE": 0.01, "PBEsol": 0.13}, {"member": "Ta", "note": "The surface reacts, and a lower structure may well have been missed.", "r²SCAN+rVV10": 0.99, "RPBE": 0.73, "PBEsol": 1.09}, {"member": "Ti", "note": "The surface reacts, and a lower structure may well have been missed.", "r²SCAN+rVV10": 1.31, "RPBE": 1.06, "PBEsol": 1.23}, {"member": "W", "note": "The surface reacts, and a lower structure may well have been missed.", "r²SCAN+rVV10": 1.01, "RPBE": 0.54, "PBEsol": 0.96}, {"member": "Zn", "note": "Its heaped form is an upright chain, and not a compact mound. Its own record lists doubts.", "r²SCAN+rVV10": 0.16, "RPBE": 0.08, "PBEsol": 0.13}], "agreement": {"margin": 0.04, "RPBE against r²SCAN+rVV10": {"on_each_member's_sign": {"agree": 19, "disagree": 0, "too_close_to_tell": 4}, "on_each_pair's_order": {"agree": 208, "disagree": 11, "too_close_to_tell": 34}, "mean_difference": -0.155, "mean_absolute_difference_as_percent_of_the_mean_size": 33.6, "mean_absolute_difference_in_changes_between_members_as_percent_of_their_mean_size": 35.3}, "PBEsol against r²SCAN+rVV10": {"on_each_member's_sign": {"agree": 18, "disagree": 0, "too_close_to_tell": 3}, "on_each_pair's_order": {"agree": 181, "disagree": 2, "too_close_to_tell": 27}, "mean_difference": 0.00524, "mean_absolute_difference_as_percent_of_the_mean_size": 10.8, "mean_absolute_difference_in_changes_between_members_as_percent_of_their_mean_size": 14.3}}}, {"quantity": "energy per atom over the bulk metal, in eV", "methods_and_checks": ["Slab DFT in our DFT code, on the lowest flat and heaped clusters that a search with learned potentials and DFT found. Each semilocal method relaxed those, and any hybrid's or VASP's values are single points. A positive binding is a gain. One that breaks or much stretches a bond of the slab counts as reacted, and is used only where no other was found, or where most clusters react. A cluster is heaped if an atom sits on top of others, or stands over 1.2 Å above one and clearly further from the slab, so an upright one counts. Any other is called flat, and can be tilted, puckered or even three-dimensional. Either may be a saddle. This method missed our own marks against measurements. In r²SCAN+rVV10, dimers' binding on metals had a median error of 47% (0.09 eV; always guessing the measured median gives 34%), too strong in 6 of 14, with the right sign in 10 of 11 changes over 0.1 eV. Lone atoms' binding, nearly all on metals, had a median error of 26% (0.53 eV; always guessing the measured median gives 15%), too strong in 21 of 26, with the right sign in 48 of 62 changes over 0.1 eV. Whether the flat cluster of six is the lower gave the observed wetting in 50 of 59 pairs, and wrongly said 'wets' in 9 and 'does not wet' in 0, while guessing that metals alone are wetted gets 50. No nitride, silica or passivated face was among these. The search can miss a form's lowest cluster, and the slab, its mesh or a sheet's cell can be too small. A search of twice the effort from another seed, on 25 random pairs whose surface mostly stays intact, ended over 0.1 eV lower for 8 of 129 structures and as much higher for 1 (by at most 1.2 eV, or 11% of that one's binding against free atoms). It found 6 forms that the first hadn't, and missed 3. With a denser mesh (and a metal one layer thicker) or a wider sheet, the binding per atom of 12 clusters of four against free atoms moved by at most 0.09 eV (2%). Heaped less flat moved by at most 0.11 eV (10% of its mean size), but for one case whose new search missed the lowest heap, by 2.0 eV."], "members": [{"member": "Ag", "note": "Its own record lists doubts.", "r²SCAN+rVV10": 0.39, "RPBE": 0.27, "PBEsol": 0.39}, {"member": "Al", "note": "A reacted structure lies 2.4 eV lower in r²SCAN+rVV10. Its own record lists doubts.", "r²SCAN+rVV10": -0.47, "RPBE": -0.28, "PBEsol": -0.42}, {"member": "Au", "note": "Its own record lists doubts.", "r²SCAN+rVV10": 0.45, "RPBE": 0.25, "PBEsol": 0.45}, {"member": "Co", "note": "Its own record lists doubts.", "r²SCAN+rVV10": 0.88, "RPBE": 0.97}, {"member": "Cu", "note": "Its own record lists doubts.", "r²SCAN+rVV10": 0.6, "RPBE": 0.57, "PBEsol": 0.63}, {"member": "Fe", "note": "The surface reacts, and a lower structure may well have been missed.", "r²SCAN+rVV10": 0.25, "RPBE": 0.33}, {"member": "Ir", "note": "The surface reacts, and a lower structure may well have been missed.", "r²SCAN+rVV10": 1.47, "RPBE": 1.16, "PBEsol": 1.42}, {"member": "Mg", "note": "A reacted structure lies 2.0 eV lower in r²SCAN+rVV10. Its own record lists doubts.", "r²SCAN+rVV10": -0.69, "PBEsol": -0.61}, {"member": "Mo", "note": "A reacted structure lies 4.9 eV lower in r²SCAN+rVV10. Its own record lists doubts.", "r²SCAN+rVV10": 1.6, "RPBE": 1.54, "PBEsol": 1.61}, {"member": "Nb", "note": "The surface reacts, and a lower structure may well have been missed.", "r²SCAN+rVV10": -1.57, "RPBE": -1.63, "PBEsol": -1.33}, {"member": "Ni", "note": "A reacted structure lies 0.4 eV lower in r²SCAN+rVV10. Its own record lists doubts.", "r²SCAN+rVV10": 0.81, "RPBE": 0.76}, {"member": "Pd", "note": "Its own record lists doubts.", "r²SCAN+rVV10": 0.58, "RPBE": 0.42, "PBEsol": 0.58}, {"member": "Pt", "note": "Its own record lists doubts.", "r²SCAN+rVV10": 0.89, "RPBE": 0.71, "PBEsol": 0.91}, {"member": "Rh", "note": "A reacted structure lies 0.6 eV lower in r²SCAN+rVV10. Its own record lists doubts.", "r²SCAN+rVV10": 1.19, "RPBE": 1.07, "PBEsol": 1.27}, {"member": "Ru", "note": "The surface reacts, and a lower structure may well have been missed.", "r²SCAN+rVV10": 1.18, "RPBE": 0.99, "PBEsol": 1.18}, {"member": "Ta", "note": "The surface reacts, and a lower structure may well have been missed.", "r²SCAN+rVV10": -1.73, "RPBE": -1.78, "PBEsol": -1.5}, {"member": "Ti", "note": "The surface reacts, and a lower structure may well have been missed.", "r²SCAN+rVV10": -2.73, "RPBE": -2.58, "PBEsol": -2.46}, {"member": "W", "note": "The surface reacts, and a lower structure may well have been missed.", "r²SCAN+rVV10": -0.27, "RPBE": -0.47, "PBEsol": -0.19}, {"member": "Zn", "note": "Its heaped form is an upright chain, and not a compact mound. Its own record lists doubts.", "r²SCAN+rVV10": 0.04, "RPBE": 0.01, "PBEsol": 0.02}], "agreement": {"margin": 0.04, "RPBE against r²SCAN+rVV10": {"on_each_member's_sign": {"agree": 17, "disagree": 0, "too_close_to_tell": 1}, "on_each_pair's_order": {"agree": 144, "disagree": 4, "too_close_to_tell": 5}, "mean_difference": -0.0694, "mean_absolute_difference_as_percent_of_the_mean_size": 13.3, "mean_absolute_difference_in_changes_between_members_as_percent_of_their_mean_size": 11.9}, "PBEsol against r²SCAN+rVV10": {"on_each_member's_sign": {"agree": 15, "disagree": 0, "too_close_to_tell": 1}, "on_each_pair's_order": {"agree": 118, "disagree": 0, "too_close_to_tell": 2}, "mean_difference": 0.0638, "mean_absolute_difference_as_percent_of_the_mean_size": 7.3, "mean_absolute_difference_in_changes_between_members_as_percent_of_their_mean_size": 7.4}}}]}